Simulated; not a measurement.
{"formula": "V23C6", "space_group": "Fm-3m", "property": "plasma frequency and Fermi velocity", "method": {"name": "r²SCAN", "program": "The DFT code and BoltzTraP2 26.3.1", "known_error": "In our tests on 28 metals, its plasma frequencies missed the measured ones by 13% in the median and were mostly too high, most of all in the magnets Fe and FeSn, at 1.7 and 2.6 times the measured."}, "notes": ["BoltzTraP2 interpolated the bands from 413 irreducible k-points. The sums over the Fermi surface are at 300 K, without spin–orbit coupling. The plasma frequency is Drude's, unscreened. All electrons are taken to have one mean free path λ, which isn't calculated. Correlations that make electrons heavier are left out.", "These are the figures of the magnetic order that is given, and can change much with that order."], "caution": "The crystal's structure or ground state is in some doubt; see the notes after the results.", "values": {"plasma_frequency_eV": 1.8, "rms_fermi_velocity_1e5_m_per_s": 1.27, "resistivity_times_mean_free_path_1e-16_ohm_m2": 21.7}, "structure": {"cell": {"a": 10.955}, "sites": [["V", "4a", 0, 0, 0], ["V", "8c", 0.25, 0.25, 0.25], ["V", "32f", 0.3852, 0.3852, 0.3852], ["V", "48h", 0, 0.172, 0.172], ["C", "24e", 0.274, 0, 0]], "relaxed_in": "r²SCAN", "starting_structure": "a guess, made by putting other elements into another crystal's structure, and relaxing or resizing it with learned potentials"}, "ground_state": {"method": "r²SCAN", "program": "dft", "energy_above_hull_meV_per_atom": 17, "magnetic_order": "antiferromagnetic", "kind_of_order_is_decided_in_this_method": false}, "notes_on_the_results": {"notes": ["On their own k-mesh, these sums have 0.88 states per eV and atom at the Fermi level.", "The remaining notes are on the crystal's structure and ground state.", "The magnetic order is undecided, since the lowest states are too close to rank with confidence. DFT often gives a metal weak moments that the real one lacks, so this one's may not be real."]}, "run_times": {"this_property": ["r²SCAN single point with band energies, 10 runs (29 atoms, 7×7×7 k-mesh, spin-polarised): from 43 s (bands at 16 k-points) to 5.5 min (bands at 320 k-points) on 16 vCPUs (AMD EPYC), summing to 28 min.", "BoltzTraP2, band interpolation and Boltzmann transport, 5 runs (29 atoms): from 6 s (26 bands, 16 irreducible k-points) to 18 s (28 bands, 413 irreducible k-points) on 4 vCPUs, summing to 49 s.", "Together these used 7.6 vCPU-hours."]}}